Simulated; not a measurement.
{"series": "Diffusion of F as an interstitial along grain boundaries of CoSi2 (fluorite)", "what_changes": "the boundary", "about": "These values are gathered from the members' own records, and the series may have further members that aren't given here. A pair of members is compared in the methods that have both. The methods disagree on it if two put it in opposite orders, each by more than any stated margin, and it's otherwise too close to tell if one is within that margin. Signs are counted likewise. A percentage is null where the mean size is within the margin. Agreement between methods doesn't show that they're right.", "quantities": [{"quantity": "migration barrier in the easiest direction, in eV", "methods_and_checks": ["r²SCAN forms and saddles in the DFT code, from a learned potential's search, with the other methods as single points on those structures, scaled to their own lattices. They're at 0 K, with one defect in a small periodic cell. Each migration barrier counts from the lowest state in its own cell, so a boundary that binds the mover can have a higher one than the crystal and still carry more. A migration barrier leaves out the cost of forming the defect. Antisites weren't sought beside a guest, while one of the host's own defects stands for any small group that was found with that atom less or more. Too few measurements could be compared to pass or fail our migration barriers in conducting compounds. The mean error of r²SCAN was 1.56 eV for 3 loosely measured activation energies of guests in films of TiN (205% of their size, with all of ours too high). Such measurements disagree widely, and a film may have open gaps between its grains. "], "members": [{"member": "Σ3 (112)[1-10] symmetric tilt boundary", "r²SCAN": 1.0, "PBEsol": 1.17, "RPBE": 0.95}, {"member": "Σ11 (113)[1-10] symmetric tilt boundary", "note": "For F as an interstitial, at the boundary: its lowest form also has Co of the clean cell over 0.7 Å from any site, as when the guest pushes an atom aside or takes its place. The relaxed hops of its routes don't pass that form, so its barriers assume equilibrium between the forms, and leaving it may take more. For F as an interstitial, at the boundary: the final single point at its highest point along [1-10] is magnetic, which lowers it by 0.10 eV in r²SCAN, and it wasn't relaxed in that state.", "r²SCAN": 2.1, "PBEsol": 2.31, "RPBE": 2.01}, {"member": "Σ5 (310)[001] symmetric tilt boundary", "note": "For F as an interstitial, at the boundary: its lowest form also has Si of the clean cell over 0.7 Å from any site, as when the guest pushes an atom aside or takes its place. Its routes don't pass that form, so its barriers assume equilibrium between the forms, and leaving it may take more.", "r²SCAN": 1.83, "PBEsol": 1.67, "RPBE": 1.66}], "agreement": {"margin": 0.05, "all methods": {"on_each_member's_sign": {"agree": 3, "disagree": 0}, "on_each_pair's_order": {"agree": 3, "disagree": 0}}, "PBEsol against r²SCAN": {"on_each_member's_sign": {"agree": 3, "disagree": 0}, "on_each_pair's_order": {"agree": 3, "disagree": 0}, "mean_difference": 0.0733, "mean_absolute_difference_as_percent_of_the_mean_size": 11.0, "mean_absolute_difference_in_changes_between_members_as_percent_of_their_mean_size": 33.6}, "RPBE against r²SCAN": {"on_each_member's_sign": {"agree": 3, "disagree": 0}, "on_each_pair's_order": {"agree": 3, "disagree": 0}, "mean_difference": -0.103, "mean_absolute_difference_as_percent_of_the_mean_size": 6.3, "mean_absolute_difference_in_changes_between_members_as_percent_of_their_mean_size": 10.9}}}, {"quantity": "segregation energy of the lowest state, in eV (negative where it's bound)", "methods_and_checks": ["r²SCAN forms and saddles in the DFT code, from a learned potential's search, with the other methods as single points on those structures, scaled to their own lattices. They're at 0 K, with one defect in a small periodic cell. Each migration barrier counts from the lowest state in its own cell, so a boundary that binds the mover can have a higher one than the crystal and still carry more. A migration barrier leaves out the cost of forming the defect. Antisites weren't sought beside a guest, while one of the host's own defects stands for any small group that was found with that atom less or more. Too few measurements could be compared to pass or fail our migration barriers in conducting compounds. The mean error of r²SCAN was 1.56 eV for 3 loosely measured activation energies of guests in films of TiN (205% of their size, with all of ours too high). Such measurements disagree widely, and a film may have open gaps between its grains. The perfect crystal's energy, from which a segregation energy counts, is corrected to a cell of 324 sites, by r²SCAN's change there, in every method. "], "members": [{"member": "Σ3 (112)[1-10] symmetric tilt boundary", "note": "For F as an interstitial, in the perfect crystal: its lowest form also has Co of the clean cell over 0.7 Å from any site, as when the guest pushes an atom aside or takes its place. Its routes don't pass that form, so its barriers assume equilibrium between the forms, and leaving it may take more.", "r²SCAN": -1.34, "PBEsol": -1.44, "RPBE": -1.31}, {"member": "Σ11 (113)[1-10] symmetric tilt boundary", "note": "For F as an interstitial, at the boundary: its lowest form also has Co of the clean cell over 0.7 Å from any site, as when the guest pushes an atom aside or takes its place. The relaxed hops of its routes don't pass that form, so its barriers assume equilibrium between the forms, and leaving it may take more. For F as an interstitial, at the boundary: the final single point at its highest point along [1-10] is magnetic, which lowers it by 0.10 eV in r²SCAN, and it wasn't relaxed in that state. For F as an interstitial, in the perfect crystal: its lowest form also has Co of the clean cell over 0.7 Å from any site, as when the guest pushes an atom aside or takes its place. Its routes don't pass that form, so its barriers assume equilibrium between the forms, and leaving it may take more.", "r²SCAN": -1.76, "PBEsol": -1.75, "RPBE": -1.55}, {"member": "Σ5 (310)[001] symmetric tilt boundary", "note": "For F as an interstitial, at the boundary: its lowest form also has Si of the clean cell over 0.7 Å from any site, as when the guest pushes an atom aside or takes its place. Its routes don't pass that form, so its barriers assume equilibrium between the forms, and leaving it may take more. For F as an interstitial, in the perfect crystal: its lowest form also has Co of the clean cell over 0.7 Å from any site, as when the guest pushes an atom aside or takes its place. Its routes don't pass that form, so its barriers assume equilibrium between the forms, and leaving it may take more.", "r²SCAN": -1.48, "PBEsol": -1.29, "RPBE": -1.36}], "agreement": {"margin": 0.05, "all methods": {"on_each_member's_sign": {"agree": 3, "disagree": 0}, "on_each_pair's_order": {"agree": 2, "disagree": 1}}, "PBEsol against r²SCAN": {"on_each_member's_sign": {"agree": 3, "disagree": 0}, "on_each_pair's_order": {"agree": 2, "disagree": 1}, "mean_difference": 0.0333, "mean_absolute_difference_as_percent_of_the_mean_size": 6.6, "mean_absolute_difference_in_changes_between_members_as_percent_of_their_mean_size": 69.0}, "RPBE against r²SCAN": {"on_each_member's_sign": {"agree": 3, "disagree": 0}, "on_each_pair's_order": {"agree": 2, "disagree": 0, "too_close_to_tell": 1}, "mean_difference": 0.12, "mean_absolute_difference_as_percent_of_the_mean_size": 7.9, "mean_absolute_difference_in_changes_between_members_as_percent_of_their_mean_size": 42.9}}}, {"quantity": "migration barrier in the easiest direction less the perfect crystal's, in eV", "methods_and_checks": ["r²SCAN forms and saddles in the DFT code, from a learned potential's search, with the other methods as single points on those structures, scaled to their own lattices. They're at 0 K, with one defect in a small periodic cell. Each migration barrier counts from the lowest state in its own cell, so a boundary that binds the mover can have a higher one than the crystal and still carry more. A migration barrier leaves out the cost of forming the defect. Antisites weren't sought beside a guest, while one of the host's own defects stands for any small group that was found with that atom less or more. Too few measurements could be compared to pass or fail our migration barriers in conducting compounds. The mean error of r²SCAN was 1.56 eV for 3 loosely measured activation energies of guests in films of TiN (205% of their size, with all of ours too high). Such measurements disagree widely, and a film may have open gaps between its grains. "], "members": [{"member": "Σ3 (112)[1-10] symmetric tilt boundary", "note": "For F as an interstitial, in the perfect crystal: its lowest form also has Co of the clean cell over 0.7 Å from any site, as when the guest pushes an atom aside or takes its place. Its routes don't pass that form, so its barriers assume equilibrium between the forms, and leaving it may take more.", "r²SCAN": -0.57, "PBEsol": -0.3, "RPBE": -0.41}, {"member": "Σ11 (113)[1-10] symmetric tilt boundary", "note": "For F as an interstitial, at the boundary: its lowest form also has Co of the clean cell over 0.7 Å from any site, as when the guest pushes an atom aside or takes its place. The relaxed hops of its routes don't pass that form, so its barriers assume equilibrium between the forms, and leaving it may take more. For F as an interstitial, at the boundary: the final single point at its highest point along [1-10] is magnetic, which lowers it by 0.10 eV in r²SCAN, and it wasn't relaxed in that state. For F as an interstitial, in the perfect crystal: its lowest form also has Co of the clean cell over 0.7 Å from any site, as when the guest pushes an atom aside or takes its place. Its routes don't pass that form, so its barriers assume equilibrium between the forms, and leaving it may take more.", "r²SCAN": 0.53, "PBEsol": 0.84, "RPBE": 0.64}, {"member": "Σ5 (310)[001] symmetric tilt boundary", "note": "For F as an interstitial, at the boundary: its lowest form also has Si of the clean cell over 0.7 Å from any site, as when the guest pushes an atom aside or takes its place. Its routes don't pass that form, so its barriers assume equilibrium between the forms, and leaving it may take more. For F as an interstitial, in the perfect crystal: its lowest form also has Co of the clean cell over 0.7 Å from any site, as when the guest pushes an atom aside or takes its place. Its routes don't pass that form, so its barriers assume equilibrium between the forms, and leaving it may take more.", "r²SCAN": 0.26, "PBEsol": 0.2, "RPBE": 0.3}], "agreement": {"margin": 0.05, "all methods": {"on_each_member's_sign": {"agree": 3, "disagree": 0}, "on_each_pair's_order": {"agree": 3, "disagree": 0}}, "PBEsol against r²SCAN": {"on_each_member's_sign": {"agree": 3, "disagree": 0}, "on_each_pair's_order": {"agree": 3, "disagree": 0}, "mean_difference": 0.173, "mean_absolute_difference_as_percent_of_the_mean_size": 47.1, "mean_absolute_difference_in_changes_between_members_as_percent_of_their_mean_size": 33.6}, "RPBE against r²SCAN": {"on_each_member's_sign": {"agree": 3, "disagree": 0}, "on_each_pair's_order": {"agree": 3, "disagree": 0}, "mean_difference": 0.103, "mean_absolute_difference_as_percent_of_the_mean_size": 22.8, "mean_absolute_difference_in_changes_between_members_as_percent_of_their_mean_size": 10.9}}}, {"quantity": "activation energy of that mover's dilute flux in the easiest direction less the perfect crystal's, in eV (with the segregation energy counted)", "methods_and_checks": ["r²SCAN forms and saddles in the DFT code, from a learned potential's search, with the other methods as single points on those structures, scaled to their own lattices. They're at 0 K, with one defect in a small periodic cell. Each migration barrier counts from the lowest state in its own cell, so a boundary that binds the mover can have a higher one than the crystal and still carry more. A migration barrier leaves out the cost of forming the defect. Antisites weren't sought beside a guest, while one of the host's own defects stands for any small group that was found with that atom less or more. Too few measurements could be compared to pass or fail our migration barriers in conducting compounds. The mean error of r²SCAN was 1.56 eV for 3 loosely measured activation energies of guests in films of TiN (205% of their size, with all of ours too high). Such measurements disagree widely, and a film may have open gaps between its grains. The perfect crystal's energy, from which a segregation energy counts, is corrected to a cell of 324 sites, by r²SCAN's change there, in every method. "], "members": [{"member": "Σ3 (112)[1-10] symmetric tilt boundary", "note": "For F as an interstitial, in the perfect crystal: its lowest form also has Co of the clean cell over 0.7 Å from any site, as when the guest pushes an atom aside or takes its place. Its routes don't pass that form, so its barriers assume equilibrium between the forms, and leaving it may take more.", "r²SCAN": -1.92, "PBEsol": -1.74, "RPBE": -1.72}, {"member": "Σ11 (113)[1-10] symmetric tilt boundary", "note": "For F as an interstitial, at the boundary: its lowest form also has Co of the clean cell over 0.7 Å from any site, as when the guest pushes an atom aside or takes its place. The relaxed hops of its routes don't pass that form, so its barriers assume equilibrium between the forms, and leaving it may take more. For F as an interstitial, at the boundary: the final single point at its highest point along [1-10] is magnetic, which lowers it by 0.10 eV in r²SCAN, and it wasn't relaxed in that state. For F as an interstitial, in the perfect crystal: its lowest form also has Co of the clean cell over 0.7 Å from any site, as when the guest pushes an atom aside or takes its place. Its routes don't pass that form, so its barriers assume equilibrium between the forms, and leaving it may take more.", "r²SCAN": -1.23, "PBEsol": -0.9, "RPBE": -0.91}, {"member": "Σ5 (310)[001] symmetric tilt boundary", "note": "For F as an interstitial, at the boundary: its lowest form also has Si of the clean cell over 0.7 Å from any site, as when the guest pushes an atom aside or takes its place. Its routes don't pass that form, so its barriers assume equilibrium between the forms, and leaving it may take more. For F as an interstitial, in the perfect crystal: its lowest form also has Co of the clean cell over 0.7 Å from any site, as when the guest pushes an atom aside or takes its place. Its routes don't pass that form, so its barriers assume equilibrium between the forms, and leaving it may take more.", "r²SCAN": -1.22, "PBEsol": -1.09, "RPBE": -1.06}], "agreement": {"margin": 0.05, "all methods": {"on_each_member's_sign": {"agree": 3, "disagree": 0}, "on_each_pair's_order": {"agree": 2, "disagree": 0, "too_close_to_tell": 1}}, "PBEsol against r²SCAN": {"on_each_member's_sign": {"agree": 3, "disagree": 0}, "on_each_pair's_order": {"agree": 2, "disagree": 0, "too_close_to_tell": 1}, "mean_difference": 0.213, "mean_absolute_difference_as_percent_of_the_mean_size": 14.6, "mean_absolute_difference_in_changes_between_members_as_percent_of_their_mean_size": 28.6}, "RPBE against r²SCAN": {"on_each_member's_sign": {"agree": 3, "disagree": 0}, "on_each_pair's_order": {"agree": 2, "disagree": 0, "too_close_to_tell": 1}, "mean_difference": 0.227, "mean_absolute_difference_as_percent_of_the_mean_size": 15.6, "mean_absolute_difference_in_changes_between_members_as_percent_of_their_mean_size": 22.9}}}]}